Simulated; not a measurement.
{"formula": "Ra3SrBi2O9", "space_group": "P-3m1", "property": "Bader charges", "method": {"name": "r²SCAN, with Bader's analysis of the density", "program": "our DFT code", "known_error": "In our tests on over 100 crystals, our DFT code's and VASP's mean charges of an element differed by 0.01 e in the median, and by about 0.3 e at most, in perchlorates, where our DFT code's match a calculation with all the electrons."}, "notes": ["A Bader charge is not an oxidation state: in a salt it's usually smaller, and in an alloy it also counts how the atoms share the space.", "Our own script averages the atoms' charges, and gives any maximum of the density on a bond between two like atoms of a non-metal or metalloid to those atoms.", "The values leave out spin–orbit coupling.", "The remaining notes are on the crystal's structure and ground state.", "Nearly all the compounds of Ra from which the hull is built are copies of like elements' compounds, so a missing competing phase is likelier than usual."], "caution": "The crystal's structure or ground state is in some doubt; see the notes after the results.", "structure": {"cell": {"a": 6.208, "c": 7.678}, "sites": [["Ra", "1a", 0, 0, 0], ["Ra", "2d", "1/3", "2/3", 0.3324], ["Sr", "1b", 0, 0, 0.5], ["Bi", "2d", "1/3", "2/3", 0.8348], ["O", "3e", 0.5, 0, 0], ["O", "6i", 0.175, 0.825, 0.6879]], "relaxed_in": "r²SCAN", "starting_structure": "a guess, made by putting other elements into another crystal's structure, with its cell estimated from like compounds, by learned potentials and a fit to DFT's volumes"}, "values": {"mean_charges_e": {"Ra": 1.64, "Sr": 1.59, "Bi": 2.54, "O": -1.29}, "mean_basin_volumes_Å3": {"Ra": 27.4, "Sr": 14.9, "Bi": 12.5, "O": 14.9}}, "ground_state": {"method": "r²SCAN", "program": "our DFT code", "energy_above_hull_meV_per_atom": 0, "magnetic_order": "none"}, "notes_on_the_results": {"notes": ["The remaining notes are on the crystal's structure and ground state.", "In r²SCAN, a gap as narrow as this crystal's is often half the real one, or less."]}, "run_times": {"this_property": ["Our DFT code, r²SCAN single point with Bader charges (15 atoms, 144 k-points): 35 s on 4 vCPUs (Intel Xeon)."]}}